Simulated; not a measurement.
{"series": "The antiphase boundary on (1 1 0) in zinc-blende ZnSe, by free carriers", "what_changes": "the free carriers", "about": "These values are gathered from the members' own records, and the series may have further members that aren't given here. A pair of members is compared in the methods that have both. The methods disagree on it if two put it in opposite orders, each by more than any stated margin, and it's otherwise too close to tell if one is within that margin. Signs are counted likewise. A percentage is null where the mean size is within the margin. Agreement between methods doesn't show that they're right.", "quantities": [{"quantity": "the fault's energy, in mJ/m²", "methods_and_checks": [{"for": ["10×10²⁰ free electrons per cm³", "2×10²⁰ free electrons per cm³", "2×10²⁰ free holes per cm³", "10×10²⁰ free holes per cm³"], "about": "r²SCAN relaxed a member in the DFT code, with plane waves and PAW, and any other functional is a single point on that structure, scaled to its own volume but for HSE06 and TASK. The carriers have a uniform background of opposite charge in place of dopants, in the neutral crystal's lattice. The smearing weakens their binding, and a deep level can draw only on the carriers of this short cell. Boundaries of this sort haven't been checked against measurements. The effect of strain or of carriers hasn't been checked against measurements."}, {"for": ["none"], "about": "r²SCAN relaxed a member in the DFT code, with plane waves and PAW, and any other functional is a single point on that structure, scaled to its own volume but for HSE06 and TASK. Boundaries of this sort haven't been checked against measurements."}], "members": [{"member": "10×10²⁰ free electrons per cm³", "note": "In HSE06 the DFT code warned of excitonic_instability. That is a numerical caution on a cell with little or no gap, and not a finding. The bonds between anions have opened, so this isn't the neutral boundary's form, and most of its lower energy comes from that change of form.", "r2SCAN": 765.0, "HSE06": 770.0, "PBEsol": 772.0, "LDA": 824.0}, {"member": "2×10²⁰ free electrons per cm³", "note": "In HSE06 the DFT code warned of excitonic_instability. That is a numerical caution on a cell with little or no gap, and not a finding. This boundary is only metastable. ", "r2SCAN": 1882.0, "HSE06": 1941.0, "PBEsol": 1712.0, "LDA": 1765.0}, {"member": "none", "note": "This boundary is only metastable. ", "r2SCAN": 1940.0, "HSE06": 1985.0, "PBEsol": 1755.0, "LDA": 1817.0}, {"member": "2×10²⁰ free holes per cm³", "note": "In HSE06 the DFT code warned of excitonic_instability. That is a numerical caution on a cell with little or no gap, and not a finding. This boundary is only metastable. ", "r2SCAN": 1873.0, "HSE06": 1903.0, "PBEsol": 1697.0, "LDA": 1760.0}, {"member": "10×10²⁰ free holes per cm³", "note": "In HSE06 the DFT code warned of excitonic_instability. That is a numerical caution on a cell with little or no gap, and not a finding. This boundary is only metastable. ", "r2SCAN": 1624.0, "HSE06": 1556.0, "PBEsol": 1495.0, "LDA": 1561.0}], "agreement": {"margin": 2.0, "all methods": {"on_each_member's_sign": {"agree": 5, "disagree": 0}, "on_each_pair's_order": {"agree": 10, "disagree": 0}}, "HSE06 against r2SCAN": {"on_each_member's_sign": {"agree": 5, "disagree": 0}, "on_each_pair's_order": {"agree": 10, "disagree": 0}, "mean_difference": 14.2, "mean_absolute_difference_as_percent_of_the_mean_size": 2.6, "mean_absolute_difference_in_changes_between_members_as_percent_of_their_mean_size": 11.3}, "PBEsol against r2SCAN": {"on_each_member's_sign": {"agree": 5, "disagree": 0}, "on_each_pair's_order": {"agree": 10, "disagree": 0}, "mean_difference": -131.0, "mean_absolute_difference_as_percent_of_the_mean_size": 8.3, "mean_absolute_difference_in_changes_between_members_as_percent_of_their_mean_size": 16.5}, "LDA against r2SCAN": {"on_each_member's_sign": {"agree": 5, "disagree": 0}, "on_each_pair's_order": {"agree": 10, "disagree": 0}, "mean_difference": -71.4, "mean_absolute_difference_as_percent_of_the_mean_size": 5.9, "mean_absolute_difference_in_changes_between_members_as_percent_of_their_mean_size": 16.0}}}]}